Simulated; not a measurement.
{"series": "The (010) films of NiSi (MnP type), with O on the upper face", "what_changes": "the thickness", "about": "These values are gathered from the members' own records, and the series may have further members that aren't given here. A pair of members is compared in the methods that have both. The methods disagree on it if two put it in opposite orders, each by more than any stated margin, and it's otherwise too close to tell if one is within that margin. Signs are counted likewise. A percentage is null where the mean size is within the margin. Agreement between methods doesn't show that they're right.", "quantities": [{"quantity": "the ballistic conductance per area along [100], in 1/(fΩ m²)", "methods_and_checks": ["Plane-wave DFT in VASP, for perfect, free-standing cuts through the crystal, relaxed in r²SCAN, and scaled to each other method's lattice. The cover has one atom in each repeat of the bare film, or 3.5 per nm². It's perfectly ordered, so it changes the bands but scatters nothing. Its atoms lie 5.1 Å apart, in rows that are 5.6 Å apart and run at 0° to [100] and 90° to [001]. Sizes are nominal. The ballistic conductance counts the open channels at 300 K, and isn't a resistivity. It hasn't been checked against measurements."], "members": [{"member": "0.67 nm, of Ni8OSi8", "r²SCAN": 0.391, "PBEsol": 0.404, "RPBE": 0.409}, {"member": "1.17 nm, of Ni14OSi14", "r²SCAN": 0.469, "PBEsol": 0.473, "RPBE": 0.454}, {"member": "1.84 nm, of Ni22OSi22", "r²SCAN": 0.476, "PBEsol": 0.484, "RPBE": 0.468}, {"member": "3.00 nm, of Ni36OSi36", "r²SCAN": 0.503, "PBEsol": 0.511, "RPBE": 0.497}], "agreement": {"margin": 0.02, "all methods": {"on_each_member's_sign": {"agree": 4, "disagree": 0}, "on_each_pair's_order": {"agree": 5, "disagree": 0, "too_close_to_tell": 1}}, "PBEsol against r²SCAN": {"on_each_member's_sign": {"agree": 4, "disagree": 0}, "on_each_pair's_order": {"agree": 5, "disagree": 0, "too_close_to_tell": 1}, "mean_difference": 0.00825, "mean_absolute_difference_as_percent_of_the_mean_size": 1.8, "mean_absolute_difference_in_changes_between_members_as_percent_of_their_mean_size": 7.9}, "RPBE against r²SCAN": {"on_each_member's_sign": {"agree": 4, "disagree": 0}, "on_each_pair's_order": {"agree": 5, "disagree": 0, "too_close_to_tell": 1}, "mean_difference": -0.00275, "mean_absolute_difference_as_percent_of_the_mean_size": 2.6, "mean_absolute_difference_in_changes_between_members_as_percent_of_their_mean_size": 29.4}}}, {"quantity": "the ballistic conductance per area along [001], in 1/(fΩ m²)", "methods_and_checks": ["Plane-wave DFT in VASP, for perfect, free-standing cuts through the crystal, relaxed in r²SCAN, and scaled to each other method's lattice. The cover has one atom in each repeat of the bare film, or 3.5 per nm². It's perfectly ordered, so it changes the bands but scatters nothing. Its atoms lie 5.1 Å apart, in rows that are 5.6 Å apart and run at 0° to [100] and 90° to [001]. Sizes are nominal. The ballistic conductance counts the open channels at 300 K, and isn't a resistivity. It hasn't been checked against measurements."], "members": [{"member": "0.67 nm, of Ni8OSi8", "r²SCAN": 0.306, "PBEsol": 0.321, "RPBE": 0.323}, {"member": "1.17 nm, of Ni14OSi14", "r²SCAN": 0.341, "PBEsol": 0.35, "RPBE": 0.33}, {"member": "1.84 nm, of Ni22OSi22", "r²SCAN": 0.337, "PBEsol": 0.342, "RPBE": 0.344}, {"member": "3.00 nm, of Ni36OSi36", "r²SCAN": 0.346, "PBEsol": 0.353, "RPBE": 0.332}], "agreement": {"margin": 0.02, "all methods": {"on_each_member's_sign": {"agree": 4, "disagree": 0}, "on_each_pair's_order": {"agree": 1, "disagree": 0, "too_close_to_tell": 5}}, "PBEsol against r²SCAN": {"on_each_member's_sign": {"agree": 4, "disagree": 0}, "on_each_pair's_order": {"agree": 3, "disagree": 0, "too_close_to_tell": 3}, "mean_difference": 0.009, "mean_absolute_difference_as_percent_of_the_mean_size": 2.7, "mean_absolute_difference_in_changes_between_members_as_percent_of_their_mean_size": 25.8}, "RPBE against r²SCAN": {"on_each_member's_sign": {"agree": 4, "disagree": 0}, "on_each_pair's_order": {"agree": 1, "disagree": 0, "too_close_to_tell": 5}, "mean_difference": -0.00025, "mean_absolute_difference_as_percent_of_the_mean_size": 3.7, "mean_absolute_difference_in_changes_between_members_as_percent_of_their_mean_size": 89.5}}}, {"quantity": "the adsorption energy over half a molecule, in eV", "methods_and_checks": ["Plane-wave DFT in VASP, for perfect, free-standing cuts through the crystal, relaxed in r²SCAN, and scaled to each other method's lattice. The cover has one atom in each repeat of the bare film, or 3.5 per nm². It's perfectly ordered, so it changes the bands but scatters nothing. Its atoms lie 5.1 Å apart, in rows that are 5.6 Å apart and run at 0° to [100] and 90° to [001]. Sizes are nominal. The ballistic conductance counts the open channels at 300 K, and isn't a resistivity. It hasn't been checked against measurements."], "members": [{"member": "0.67 nm, of Ni8OSi8", "r²SCAN": -3.73, "PBEsol": -3.62, "RPBE": -3.26}, {"member": "1.17 nm, of Ni14OSi14", "r²SCAN": -3.72, "PBEsol": -3.61, "RPBE": -3.24}, {"member": "1.84 nm, of Ni22OSi22", "r²SCAN": -3.74, "PBEsol": -3.62, "RPBE": -3.26}, {"member": "3.00 nm, of Ni36OSi36", "r²SCAN": -3.71, "PBEsol": -3.59, "RPBE": -3.23}], "agreement": {"margin": 0.03, "all methods": {"on_each_member's_sign": {"agree": 4, "disagree": 0}, "on_each_pair's_order": {"agree": 0, "disagree": 0, "too_close_to_tell": 6}}, "PBEsol against r²SCAN": {"on_each_member's_sign": {"agree": 4, "disagree": 0}, "on_each_pair's_order": {"agree": 0, "disagree": 0, "too_close_to_tell": 6}, "mean_difference": 0.115, "mean_absolute_difference_as_percent_of_the_mean_size": 3.1, "mean_absolute_difference_in_changes_between_members_as_percent_of_their_mean_size": null}, "RPBE against r²SCAN": {"on_each_member's_sign": {"agree": 4, "disagree": 0}, "on_each_pair's_order": {"agree": 0, "disagree": 0, "too_close_to_tell": 6}, "mean_difference": 0.478, "mean_absolute_difference_as_percent_of_the_mean_size": 12.8, "mean_absolute_difference_in_changes_between_members_as_percent_of_their_mean_size": null}}}]}